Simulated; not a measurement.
{"reaction": "HCl + Si(OCH3)(OSiH3)3 → CH3OH + SiCl(OSiH3)3", "site": "Si(OCH3)(OSiH3)3 stands for a methoxy group. The surface is silica.", "what": "Exchange. It breaks H–Cl and Si–O, and makes H–O and Si–Cl.", "about": "In area-selective deposition, unwanted growth often starts at a few sites or flaws of the surface that should stay bare. This is one first reaction at such a site, of a precursor, a fragment of one, an inhibitor, a co-reactant or a by-product. The second reactant is a small molecule that stands for one site of a surface, and its other groups only cap the bonds that would go on into the solid. It's free in the gas, so it lacks the solid's stiffness, crowding and neighbouring sites, and a cap that bends round and binds can set a value or a trend. Each molecule is taken as a monomer, though some dimerise, as many of Al's do. The entropies and rates are those of two free molecules, so they don't give a chance of sticking to a surface. The reaction was listed by rule, so the same pair may react faster in another way, and its molecules may never have been made. A complex may be held by a cap, and needn't be the lowest. Formulas show which atoms were joined at the start, and no multiple bonds.", "method": {"program": "PySCF 2.15.1, in Gaussian basis sets with density fitting. Elements beyond Kr have scalar-relativistic core potentials, and lighter ones no relativity.", "search": "The learned potential OrbMol-v2 searched each molecule's shapes, conformers and spins. It sought the path from random guesses with the bonds half made, and by drawing the free molecules together, and followed each saddle down on both sides. Isomers of one complex are taken to interconvert freely.", "structures": "The lowest few forms of each molecule and the lowest path's saddles were relaxed in ωB97X-D3(BJ), in def2-TZVP with def2-SVP on C and H. So were that path's intermediates, and the reactants' complex and the deepest one where the potential binds them by over 34 kJ/mol, in one whole spin. That functional also gave the harmonic vibrations (by finite differences), the dipoles, the Mayer bond orders and the Hirshfeld charges, whose free atoms are spherical, spin-restricted Hartree–Fock ones.", "energies": "Single points on those structures in def2-TZVPD, with no counterpoise correction. ωB97M-V is the main method, and each molecule has the spin that is lowest in it. Open shells are unrestricted, and so is a singlet saddle, pair's complex or molecule with a partly filled d shell, where ωB97X-D3(BJ) finds that lower. Those states were tested for stability only in that functional, from which the others start. The d⁰ molecules of Cr, Ru and Os were tested too, unless a doubt says otherwise, but are taken as open shells only where all four functionals prefer that by 8 kJ/mol or more, since exact exchange favours it. Other singlet molecules are restricted and untested. r²SCAN has no exact exchange, and usually puts barriers too low. Spin–orbit coupling is left out, but for the levels of free O, OH and halogen atoms, which are from separate first-order PBE0 runs in our DFT code.", "CCSD(T)": "On restricted Hartree–Fock orbitals with a frozen core, in def2-TZVPP, plus MP2's change on going to def2-QZVPP. It isn't extrapolated to a complete basis. Transition metals' outer s and p shells, and the d shells of Ga to Br and In to I, are correlated in these valence bases with no counterpoise correction, which overbinds their saddles and complexes (by up to 26 kJ/mol, or 39%, in a few tests in MP2).", "thermal_terms": "Ideal gases at 1 bar, of rigid rotors with unscaled harmonic vibrations, each in one conformer. The entropy of modes under about 100 cm⁻¹ is damped by Grimme's formula. All the methods share these terms.", "rates": "Transition-state theory from the free reactants over each saddle, with Eckart's tunnelling. That is in series with their meeting, as hard spheres 5 Å across, and with the products' parting, by detailed balance with such a meeting (or for a single product, with its falling apart at kT/h). They're forward rates, in the limit of high pressure, with any complex in a steady state. An error of 10 kJ/mol changes one eightfold at 300 °C. The shared entropies' error can be tenfold too, and isn't in the spread."}, "known_errors": ["Against measurements on small molecules, ωB97M-V missed three of our five marks. Its reaction enthalpies are off by 7 kJ/mol on average (8%) in 27 cases with no transition metal, which passed, and by 20 (24%) in 14 with one, which missed. Its 16 rates of abstraction are off threefold on average, which passed. Its 12 other rates are off twentyfold, and their changes between like cases by 106%, which missed. The worst are its only two of transition metals: Ti(NMe2)4 with NH3 is ten million times too slow, for no known reason, and Fe(CO)4 with H2, which changes spin, 20,000 times too fast. Its 20 activation energies are off by 7 kJ/mol (42%), which missed. In that order CCSD(T), which lacks that Ti case, is off by 6%, 16%, elevenfold, eightfold and 21%. Four more cases have no calculated rate. Nearly all the rates are of silanes and germanes, and none is of Mo, W, Ru, Rh or Ir, nor of an exchange between centres, a silylation, an addition to an oxo or a transfer of O.", "In 47 random cases with a rate, most of them small, a separate search from other random starts gave one over ten times higher in 1 (2%), by 300,000 times, and over ten times lower in 2.", "DFT refines only the potential's lowest saddle for a stage, unless that fails. ", "No site's model was checked against a measurement on a surface. So a small difference between two sites may be chance."], "molecules": {"HCl": {"spin": "singlet", "reacting_bonds": ["H–Cl 1.28 Å, order 0.99"], "dipole_D": 1.26, "symmetry_number": 1}, "Si(OCH3)(OSiH3)3": {"spin": "singlet", "reacting_bonds": ["Si–O 1.62 Å, order 1.24"], "charges_e": ["Si +0.60"], "dipole_D": 1.13, "symmetry_number": 1}, "CH3OH": {"spin": "singlet", "reacting_bonds": ["H–O 0.96 Å, order 0.98"], "dipole_D": 1.78, "symmetry_number": 1}, "SiCl(OSiH3)3": {"spin": "singlet", "reacting_bonds": ["Si–Cl 2.06 Å, order 1.12"], "charges_e": ["Si +0.57"], "dipole_D": 0.12, "symmetry_number": 3}}, "reaction_enthalpy_at_298_K_kJ_mol": {"ωB97M-V": 19.4, "PW6B95-D3(BJ)": 16.9, "PBE0-D3(BJ)": 13.2, "r²SCAN-D4": 18.4, "CCSD(T)": 22.0, "range": "8.8 kJ/mol, 49% of their mean size", "signs": "agree"}, "of_which_zero_point_kJ_mol": 8.7, "reaction_entropy_at_298_K_J_mol_K": 14.1, "ωB97M-V_reaction_free_energy_at_1_bar_kJ_mol": {"100 °C": 13.8, "200 °C": 12.2, "300 °C": 10.6, "400 °C": 9.0}, "paths": [{"whole_spin": "singlet", "tries": 224, "path": "The lowest found. A lower one may exist.", "stages": [{"saddle_between": "the reactants' complex and the products' complex, by descents on the potential, whose saddle is like this one", "imaginary_mode_cm-1": "52i", "enthalpy_over_the_free_reactants_at_298_K_kJ_mol": {"ωB97M-V": 64.7, "PW6B95-D3(BJ)": 62.2, "PBE0-D3(BJ)": 62.0, "r²SCAN-D4": 64.5, "range": "2.7 kJ/mol, 4% of their mean size", "signs": "agree"}, "of_which_zero_point_kJ_mol": 18.7, "entropy_at_298_K_J_mol_K": -189.6, "parting": ["H–Cl 2.09 Å, order 0.12", "Si–O 1.87 Å, order 0.70"], "forming": ["H–O 0.98 Å, order 0.86", "Si–Cl 2.35 Å, order 0.71"], "charge_on_the_first_reactants_atoms_e": -0.02, "structure_Å": "Cl 0.00 0.00 0.00; H -2.02 -0.15 0.51; C -3.92 0.58 0.17; H -4.31 -0.23 0.80; H -4.38 1.53 0.43; H -4.07 0.36 -0.89; O -2.50 0.70 0.45; Si -1.37 1.83 -0.52; O -1.48 1.40 -2.08; Si -0.61 0.48 -3.13; H -1.07 0.88 -4.49; H -0.92 -0.96 -2.94; H 0.84 0.73 -3.01; O -0.16 2.82 -0.05; Si 1.46 2.78 0.28; H 1.88 4.20 0.35; H 2.21 2.11 -0.80; H 1.72 2.14 1.58; O -2.59 2.95 -0.39; Si -2.48 4.59 -0.37; H -3.86 5.12 -0.54; H -1.63 5.08 -1.49; H -1.93 5.08 0.92"}], "lowest_complexes_found": [{"what": "the products' complex", "enthalpy_over_the_free_reactants_at_298_K_kJ_mol": {"ωB97M-V": -9.6, "PW6B95-D3(BJ)": -11.2, "PBE0-D3(BJ)": -11.5, "r²SCAN-D4": -8.7, "range": "2.8 kJ/mol, 27% of their mean size", "signs": "agree"}, "entropy_at_298_K_J_mol_K": -146.5, "parting": ["H–Cl 2.59 Å, order 0.03", "Si–O 3.11 Å, order 0.00"], "forming": ["H–O 0.97 Å, order 0.95", "Si–Cl 2.06 Å, order 1.09"], "charge_on_the_first_reactants_atoms_e": 0.05}]}], "rates": {"°C": [100, 200, 300, 400], "log10_rate_constant_cm3_per_molecule_and_s": {"ωB97M-V": [-25.2, -23.0, -21.5, -20.4], "PW6B95-D3(BJ)": [-24.9, -22.7, -21.2, -20.2], "PBE0-D3(BJ)": [-24.8, -22.7, -21.2, -20.2], "r²SCAN-D4": [-25.2, -23.0, -21.5, -20.4], "range": [0.4, 0.3, 0.3, 0.2]}, "ωB97M-V_log10_chance_per_collision": [-15.8, -13.6, -12.2, -11.1], "ωB97M-V_limited_at_300_°C_by": "a saddle", "ωB97M-V_tunnelling_factor_at_the_highest_saddle": [1.0, 1.0, 1.0, 1.0]}, "run_times": ["search over shapes, conformers and spins, with the learned potential OrbMol-v2, 4 runs (2 to 21 atoms): 10 to 102 s each on 4 vCPUs (AMD EPYC, Intel Xeon).", "ωB97X-D3(BJ) relaxations and vibrations, and single points in four functionals, in PySCF, 2 runs (2 to 6 atoms): 8 to 31 s each on 4 vCPUs (AMD EPYC).", "ωB97X-D3(BJ) relaxations and vibrations, and single points in four functionals, in PySCF, 2 runs (17 to 21 atoms): 846 to 1,387 s each on 16 vCPUs (AMD EPYC).", "search for a reaction's path, with the learned potential OrbMol-v2, 2 runs (23 atoms): 1,176 to 1,487 s each on 16 vCPUs (AMD EPYC).", "ωB97X-D3(BJ) saddle search and vibrations, and single points in four functionals, in PySCF (23 atoms): 2,622 s on 16 vCPUs (Intel Xeon).", "ωB97X-D3(BJ) relaxation of a complex, its vibrations, and single points in four functionals, in PySCF (23 atoms): 2,389 s on 16 vCPUs (AMD EPYC).", "CCSD(T) in a triple-zeta basis, and MP2 in that and a quadruple-zeta one, in PySCF, 2 runs (2 to 6 atoms): 4 to 21 s each on 4 vCPUs (AMD EPYC).", "CCSD(T) in a triple-zeta basis, and MP2 in that and a quadruple-zeta one, in PySCF, 2 runs (17 to 21 atoms): 2,468 to 4,379 s each on 32 vCPUs (AMD EPYC)."]}